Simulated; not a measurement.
{"formula": "NaBaAsS3", "space_group": "P2_1/c", "property": "effective masses", "method": {"name": "r²SCAN+rVV10 without spin–orbit coupling or phonons, as the bare bands' conductivity masses, averaged over each edge's carriers at 300 K", "program": "The DFT code and BoltzTraP2 26.3.1", "known_error": "We have no test on bands as narrow as its holes', whose masses depend strongly on the functional, and whose real carriers often hop as small polarons, while in our tests the electrons' masses of 12 semiconductors were 8% off HSE06's."}, "notes": ["A carrier's mass is the harmonic mean over directions.", "The distance to the next band is the least at one k-point, among the states within 0.1 eV of the edge.", "A density-of-states mass gives the effective density of states at 300 K, and can lie under the conductivity mass where a band isn't parabolic.", "Coordinates of k are in the reciprocal axes of the conventional cell.", "The remaining notes are on the crystal's structure and ground state.", "The gap in r²SCAN+rVV10 is typically 20 to 30% too narrow, by our tests."], "structure": {"cell": {"a": 5.971, "b": 14.026, "c": 7.708, "beta": 105.86}, "sites": [["Na", "4e", 0.2327, 0.2078, 0.0617], ["Ba", "4e", 0.3368, 0.5813, 0.7351], ["As", "4e", 0.1275, 0.5977, 0.1782], ["S", "4e", 0.1917, 0.0355, 0.8528], ["S", "4e", 0.247, 0.7121, 0.3879], ["S", "4e", 0.264, 0.1208, 0.3868]], "relaxed_in": "r²SCAN+rVV10", "starting_structure": "a guess, made by putting other elements into another crystal's structure, and relaxing or resizing it with learned potentials"}, "values": {"electron_mass_mₑ": 0.63, "electron_masses_by_direction_mₑ": {"at 7° from the normal to the bc plane": 0.32, "along b": 0.91, "at 7° from c": 1.8}, "electron_density_of_states_mass_mₑ": 1.0, "effective_density_of_conduction_states_at_300_K_per_cm3": 2.6e+19, "conduction_bottom_at": "zone-boundary point k = (0.5, 0, 0)", "distance_to_the_next_conduction_band_eV": 0.11, "hole_mass_mₑ": 3.1, "hole_masses_by_direction_mₑ": {"along b": 2.6, "at 19° from [10−1]": 2.7, "at 4° from [101]": 5.1}, "hole_density_of_states_mass_mₑ": 2.8, "effective_density_of_valence_states_at_300_K_per_cm3": 1.2e+20, "valence_top_at": "zone-boundary point k = (0.5, 0, 0)", "distance_to_the_next_valence_band_eV": 0.0}, "ground_state": {"method": "r²SCAN+rVV10", "program": "dft", "energy_above_hull_meV_per_atom": 0, "magnetic_order": "none"}, "run_times": {"this_property": ["r²SCAN+rVV10 single point with band energies, 6 runs (24 atoms, 18 k-points): from 25 s (bands at 32 k-points) to 1.9 min (bands at 320 k-points) on 16 vCPUs (Intel Xeon), summing to 5.8 min.", "r²SCAN+rVV10 single point with band energies (24 atoms, 18 k-points, bands at 1 k-point): 27 s on 4 vCPUs (Intel Xeon).", "BoltzTraP2, band interpolation and Boltzmann transport (24 atoms, 8 bands, 717 irreducible k-points): 11 s on 4 vCPUs (AMD EPYC).", "Together these used 96 vCPU-minutes."]}}